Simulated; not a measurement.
{"material": "F-43m AlAs(110) on P2₁2₁2₁ Rb₂Se₅(001)", "family": "junctions of semiconductors and insulators", "design": {"substrate": "Rb2Se5", "film": "AlAs", "fit": 1}, "method": "Our DFT code. r²SCAN+rVV10 with PAW at 480 eV and a dipole correction, on two stoichiometric slabs that meet at one interface, in vacuum. A metal's slab is about 12 Å thick, and another's about 18 to 22 Å, or less in the densest crystals. The learned potential PET-MAD, with D3, thins the strained film, relaxes each slab's far face, and searches the placings of a few stored endings. It moves a magnetic metal, and some other magnets, only as a whole, and those thin as a usual metal does. For up to three pairs of endings, DFT then relaxes up to 6 Å on each side of the interface, with the rest of the film rigid, and the same atoms of each slab alone. The values are those of the pair with the highest work of separation less the cost of its two cuts, which is the potential's less what the bare slabs gain in DFT. Band edges are the unstrained bulk crystals' in HSE06, plus spin–orbit shifts from r²SCAN in VASP where an element is as heavy as Cu (in a magnet, only with Se, Br, Te or I). They are lined up by the atoms' potentials in each slab's middle, and followed to the interface along any field there. Where a metal's carriers enter r²SCAN's own bands, they are read just behind the relaxed atoms. The crystals were relaxed once beforehand in VASP's r²SCAN+rVV10, and PET-MAD ranked their faces.", "check_against_measurements": {"summary": "The valence offsets were compared with published measurements on 103 pairs, whatever face was measured, and the conduction offsets on 40, many of them derived from measured gaps. They were 0.91 and 0.93 eV off (root mean square). Half of the valence offsets were within 0.38 eV, but 19 missed by over 1 eV, and the worst by 3.9 eV. Sorted afterwards, those with a face that is said to be made neutral by a partly filled plane, or with a warning of a field, did no better than predicting no change, and those with a gap of over 6 eV were about 1.2 eV off. The work and the dipole are unchecked. About a fifth of the library was added after this comparison: most of its magnets, ordered alloys and semimetals, every crystal of over 24 atoms, and those with Pr, Nd or a noble gas.", "properties": {"valence offset": {"bar": "missed, with a mean error in a change of 0.92 eV, against a bar of 0.35 and 1.76 for predicting no change", "least_change_taken_as_resolved": "0.95 eV"}, "conduction offset": {"bar": "missed, with a mean error in a change of 0.70 eV, against a bar of 0.35 and 1.42 for predicting no change", "least_change_taken_as_resolved": "0.95 eV"}}}, "known_limit": "Our DFT code often warns that a k-mesh, which is shifted off Γ, lacks the crystal's symmetry. For 107 bulk crystals with that warning, the HSE06 gaps were within 0.1 eV of VASP's. Its effect on the slabs is untested.", "no_result": "The band edges of bulk Rb₂Se₅ couldn't be calculated, so no DFT was run on the interface. The electrons did not reach self-consistency.", "run_times": ["r²SCAN+rVV10 potentials and edges of a bulk crystal in our DFT code, 2 runs (2 to 28 atoms): 4 to 22 s each on 16 vCPUs (AMD EPYC).", "HSE06 band edges of a bulk crystal in our DFT code (28 atoms): 33 s on 60 vCPUs (AMD EPYC).", "HSE06 band edges of a bulk crystal in our DFT code (2 atoms): 6 s on 16 vCPUs (AMD EPYC).", "structure search with the learned potential PET-MAD and D3 (234 atoms): 432 s on 16 vCPUs (AMD EPYC)."]}